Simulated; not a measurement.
{"material": "Ibam Ba₂ZnAs₂(010) on Fm-3m PbS(100)", "family": "junctions of semiconductors and insulators", "design": {"substrate": "PbS", "film": "Ba2ZnAs2", "fit": 1}, "method": "One abrupt interface between two stoichiometric slabs in vacuum, at 0 K, with the film strained to the substrate. Indices are on the axes of each space group's standard setting. Each crystal was relaxed beforehand in r²SCAN+rVV10 in VASP. The learned potential PET-MAD ranked its faces and endings, and with D3 chose the arrangement, and but for magnetic metals and some other magnets set the film's thinning and inner displacements and each slab's far face, which DFT holds as they are. r²SCAN+rVV10 in our DFT code (PAW, 480 eV, dipole correction) relaxed up to 6 Å on each side of the interface, and the same atoms of each slab alone, for up to three pairs of endings. The values are those of the pair with the highest work of separation less the cost of its two cuts, which is the potential's less what the bare slabs gain in DFT. Band edges are those of the unstrained bulk crystals in HSE06, plus any spin–orbit shift, lined up by the atoms' potentials in each slab's middle, and followed to the interface along any field there. The spin–orbit shifts of PbS are HSE06's own, on that build. They're how far the whole zone's edges move, against the mean potential, when the coupling is turned on. The spin–orbit shifts of Ba₂ZnAs₂ are from r²SCAN in VASP.", "check_against_measurements": {"summary": "The valence offsets were compared with published measurements on 103 pairs, whatever face was measured, and the conduction offsets on 40, many of them derived from measured gaps. They were 0.91 and 0.93 eV off (root mean square). Half of the valence offsets were within 0.38 eV, but 19 missed by over 1 eV, and the worst by 3.9 eV. Sorted afterwards, those with a face that is said to be made neutral by a partly filled plane, or with a warning of a field, did no better than predicting no change, and those with a gap of over 6 eV were about 1.2 eV off. The work and the dipole are unchecked. About a fifth of the library was added after this comparison: most of its magnets, ordered alloys and semimetals, every crystal of over 24 atoms, and those with Pr, Nd or a noble gas.", "properties": {"valence offset": {"bar": "missed, with a mean error in a change of 0.92 eV, against a bar of 0.35 and 1.76 for predicting no change", "least_change_taken_as_resolved": "0.95 eV"}, "conduction offset": {"bar": "missed, with a mean error in a change of 0.70 eV, against a bar of 0.35 and 1.42 for predicting no change", "least_change_taken_as_resolved": "0.95 eV"}}}, "known_limit": "Our DFT code often warns that a k-mesh, which is shifted off Γ, lacks the crystal's symmetry. For 107 bulk crystals with that warning, the HSE06 gaps were within 0.1 eV of VASP's. Its effect on the slabs is untested.", "warnings": ["Nothing tests how far the two crystals would react in time, or whether this interface could be grown. Other faces, endings or oxygen contents can give very different values."], "caution": "Some of these results are doubtful; see the notes after them.", "substrate": {"formula": "PbS", "space_group": "Fm-3m", "lattice_lengths_A": [5.944, 5.944, 5.944], "face": "(100)", "cells_in_the_ending": 1, "outer_planes_before_relaxing": "PbS, PbS at 3.0 Å", "on_the_relaxed_bare_face": "each element's outermost atom lies at a depth of 0.0 Å for Pb and 0.0 Å for S", "hse06_gap_eV": 0.3, "r2scan_rvv10_gap_without_spin_orbit_coupling_eV": 0.59, "spin_orbit_coupling_included": true, "bare_ionisation_energy_eV": 4.41, "bare_electron_affinity_eV": 4.1}, "film": {"formula": "Ba2ZnAs2", "space_group": "Ibam", "lattice_lengths_A": [6.881, 13.437, 6.543], "face": "(010)", "cells_in_the_ending": 1, "outer_planes_before_relaxing": "Ba₂, As₂ at 0.4 Å, Zn₂ at 1.9 Å", "on_the_relaxed_bare_face": "each element's outermost atom lies at a depth of 0.0 Å for Ba, 0.5 Å for As and 1.9 Å for Zn", "note": "The lattice lengths are the unstrained crystal's, and the bare levels the strained film's.", "hse06_gap_eV": 1.12, "r2scan_rvv10_gap_without_spin_orbit_coupling_eV": 0.87, "spin_orbit_coupling_included": true, "bare_ionisation_energy_eV": 2.87, "bare_electron_affinity_eV": 1.76}, "fit": "2 cells of Ba₂ZnAs₂(010) on 5 of PbS(100), with [10-1] along [01-3], in 88.3 Å² and 160 atoms; the film is strained by +1.6% and −3.4% in the plane and +1.0% along its normal", "values": {"valence_offset_eV": 0.32, "conduction_offset_eV": 1.13, "work_of_separation_J_per_m2": 0.66, "shortest_distance_across_A": 2.99, "interface_dipole_eV": -1.21, "alignment": "a broken gap (type III), with the lower conduction edge in PbS and the higher valence edge in Ba₂ZnAs₂"}, "standard_errors": {}, "definitions": {"valence_offset_eV": "The film's valence edge less the substrate's.", "conduction_offset_eV": "The film's conduction edge less the substrate's.", "work_of_separation_J_per_m2": "The energy to part the interface into two relaxed slabs, with the film still strained.", "shortest_distance_across_A": "The shortest distance between an atom of the substrate and one of the film.", "interface_dipole_eV": "How far joining raises the film's levels against the substrate's, from where a common vacuum level puts them."}, "search": ["the learned potential PET-MAD, with D3's dispersion, relaxed 32 placings, and has a work of separation of 0.62 J/m² for this one", "PbS ends, before relaxing and in one cell of its face, in PbS, PbS at 3.0 Å", "Ba₂ZnAs₂ ends, before relaxing and in one cell of its face, in Ba₂, As₂ at 0.4 Å, Zn₂ at 1.9 Å"], "other_endings": [], "bonding": "shortest distance across 2.99 Å (As–Pb, the film's atom first); contacts within 1.17 times their covalent radii and 0.7 Å of both atoms' shortest: As–Pb 2.3 per nm² at 2.99–3.03 Å, Ba–S 7.9 per nm² at 3.16–3.68 Å, Ba–Pb 5.7 per nm² at 3.40–3.75 Å", "structure": {"cell_A": [[4.203, 8.407, 0.0], [-8.407, 4.203, 0.0], [0.0, 0.0, 61.44]], "symbols": "Pb S Pb S Pb S Pb S Pb S Pb S Pb S Pb S Pb S Pb S Pb S Pb S Pb S Pb S Pb S Pb S Pb S Pb S Pb S Pb S Pb S Pb S Pb S Pb S Pb S Pb S Pb S Pb S Pb S Pb S Pb S Pb S Pb S Pb S Pb S Pb S Pb S Pb S Pb S Pb S Ba Ba As As Zn Zn As As Ba Ba Ba Ba As As Zn Zn As As Ba Ba Ba Ba As As Zn Zn As As Ba Ba Ba Ba As As Zn Zn As As Ba Ba Ba Ba As As Zn Zn As As Ba Ba Ba Ba As As Zn Zn As As Ba Ba Ba Ba As As Zn Zn As As Ba Ba Ba Ba As As Zn Zn As As Ba Ba", "substrate_atoms": 80, "positions_from_the_learned_potential_A": [[-2.1, 6.31, 6.84], [-4.2, 4.21, 6.89], [-4.2, 4.2, 9.66], [-2.1, 6.3, 9.62], [-2.1, 6.3, 12.77], [-4.2, 4.2, 12.77], [-4.2, 4.2, 15.74], [-2.1, 6.3, 15.74], [-2.1, 6.3, 18.72], [-4.2, 4.2, 18.72], [-4.2, 4.2, 21.69], [-2.1, 6.3, 21.69], [-2.14, 6.48, 24.68], [-4.17, 4.22, 24.75], [-3.95, 4.24, 27.39], [-2.09, 6.45, 27.49], [-2.1, 10.51, 6.84], [-4.2, 8.41, 6.89], [-4.2, 8.4, 9.66], [-2.1, 10.51, 9.62], [-2.1, 10.51, 12.77], [-4.2, 8.41, 12.77], [-4.2, 8.41, 15.74], [-2.1, 10.51, 15.74], [-2.1, 10.51, 18.72], [-4.2, 8.41, 18.72], [-4.2, 8.41, 21.69], [-2.1, 10.51, 21.69], [-2.18, 10.45, 24.76], [-4.23, 8.42, 24.68], [-4.85, 7.99, 28.18], [-1.93, 10.47, 27.83], [-6.3, 6.31, 6.84], [-8.4, 4.21, 6.89], [-4.2, 12.61, 9.66], [-6.3, 6.3, 9.62], [-6.3, 6.3, 12.77], [0.0, 0.0, 12.77], [0.0, 0.0, 15.74], [-6.3, 6.3, 15.74], [-6.3, 6.3, 18.72], [0.0, 0.0, 18.72], [0.0, 0.0, 21.69], [-6.3, 6.3, 21.69], [-6.36, 6.25, 24.76], [-4.18, 12.57, 24.66], [-4.17, 12.01, 28.06], [-6.51, 6.01, 27.69], [2.11, 6.31, 6.84], [0.01, 4.21, 6.89], [0.0, 4.2, 9.66], [2.11, 6.3, 9.62], [2.1, 6.3, 12.77], [0.0, 4.2, 12.77], [0.0, 4.2, 15.74], [2.1, 6.3, 15.74], [2.1, 6.3, 18.72], [0.0, 4.2, 18.72], [0.0, 4.2, 21.69], [2.1, 6.3, 21.69], [2.17, 6.29, 24.64], [0.0, 4.23, 24.78], [-0.25, 4.43, 27.46], [2.03, 6.13, 27.62], [-2.1, 2.1, 6.84], [0.01, 8.41, 6.89], [0.0, 8.4, 9.66], [-2.1, 2.1, 9.62], [-2.1, 2.1, 12.77], [0.0, 8.41, 12.77], [0.0, 8.41, 15.74], [-2.1, 2.1, 15.74], [-2.1, 2.1, 18.72], [0.0, 8.41, 18.72], [0.0, 8.41, 21.69], [-2.1, 2.1, 21.69], [-2.0, 2.02, 24.65], [0.04, 8.45, 24.79], [0.21, 8.64, 27.65], [-2.02, 2.14, 27.49], [-5.6, 7.44, 54.6], [-4.01, 11.48, 54.6], [-5.09, 4.11, 54.12], [-2.41, 8.51, 54.12], [-6.9, 5.26, 52.68], [-1.65, 10.52, 52.68], [-3.46, 11.66, 51.28], [-6.15, 7.26, 51.28], [-3.05, 8.3, 50.8], [-4.46, 4.32, 50.8], [-3.41, 11.67, 47.86], [-6.19, 7.24, 47.86], [-3.01, 8.32, 47.42], [-4.49, 4.29, 47.42], [-2.7, 3.15, 45.96], [-3.75, 6.31, 45.97], [-5.54, 7.44, 44.51], [-4.07, 11.47, 44.5], [-5.14, 4.09, 44.06], [-2.36, 8.52, 44.06], [-5.52, 7.47, 41.07], [-4.09, 11.44, 41.07], [-5.12, 4.11, 40.63], [-2.38, 8.49, 40.63], [-6.9, 5.25, 39.17], [-1.65, 10.51, 39.18], [-3.44, 11.65, 37.72], [-6.17, 7.27, 37.72], [-3.04, 8.29, 37.28], [-4.47, 4.32, 37.28], [-3.42, 11.69, 34.35], [-6.18, 7.25, 34.31], [-2.98, 8.31, 33.82], [-4.53, 4.33, 33.85], [-4.77, 9.45, 32.43], [2.55, 8.46, 32.45], [-5.57, 7.52, 31.0], [-4.08, 11.52, 31.01], [-5.2, 4.08, 30.56], [-2.3, 8.49, 30.44], [0.7, 9.55, 54.6], [-1.91, 5.18, 54.6], [1.21, 6.21, 54.12], [-0.31, 2.2, 54.12], [-0.6, 7.36, 52.68], [0.45, 4.21, 52.68], [-1.36, 5.36, 51.28], [0.15, 9.36, 51.28], [-0.94, 2.0, 50.8], [1.84, 6.42, 50.8], [-1.31, 5.37, 47.86], [0.11, 9.34, 47.86], [-0.91, 2.01, 47.42], [1.82, 6.39, 47.42], [-4.8, 9.46, 45.96], [2.55, 8.41, 45.97], [0.77, 9.54, 44.51], [-1.97, 5.17, 44.5], [1.17, 6.19, 44.06], [-0.26, 2.22, 44.06], [0.79, 9.57, 41.07], [-1.99, 5.14, 41.07], [1.19, 6.22, 40.63], [-0.28, 2.19, 40.63], [-0.6, 7.36, 39.17], [0.45, 4.2, 39.18], [-1.34, 5.34, 37.72], [0.13, 9.37, 37.72], [-0.94, 1.99, 37.28], [1.84, 6.42, 37.28], [-1.3, 5.35, 34.33], [0.1, 9.35, 34.35], [-0.9, 2.01, 33.87], [1.85, 6.41, 33.88], [-2.7, 3.15, 32.45], [-3.7, 6.31, 32.41], [0.71, 9.5, 31.08], [-1.99, 5.07, 31.02], [1.13, 6.22, 30.64], [-0.42, 2.24, 30.34]], "relaxed_positions_A": [[-2.1, 6.31, 6.84], [-4.2, 4.21, 6.89], [-4.2, 4.2, 9.66], [-2.1, 6.3, 9.62], [-2.1, 6.3, 12.77], [-4.2, 4.2, 12.77], [-4.2, 4.2, 15.74], [-2.1, 6.3, 15.74], [-2.1, 6.3, 18.72], [-4.2, 4.2, 18.72], [-4.2, 4.2, 21.69], [-2.1, 6.3, 21.69], [-2.13, 6.49, 24.68], [-4.17, 4.22, 24.72], [-3.96, 4.24, 27.37], [-2.1, 6.47, 27.49], [-2.1, 10.51, 6.84], [-4.2, 8.41, 6.89], [-4.2, 8.4, 9.66], [-2.1, 10.51, 9.62], [-2.1, 10.51, 12.77], [-4.2, 8.41, 12.77], [-4.2, 8.41, 15.74], [-2.1, 10.51, 15.74], [-2.1, 10.51, 18.72], [-4.2, 8.41, 18.72], [-4.2, 8.41, 21.69], [-2.1, 10.51, 21.69], [-2.16, 10.45, 24.77], [-4.23, 8.43, 24.68], [-4.83, 7.99, 28.14], [-1.91, 10.48, 27.82], [-6.3, 6.31, 6.84], [-8.4, 4.21, 6.89], [-4.2, 12.61, 9.66], [-6.3, 6.3, 9.62], [-6.3, 6.3, 12.77], [0.0, 0.0, 12.77], [0.0, 0.0, 15.74], [-6.3, 6.3, 15.74], [-6.3, 6.3, 18.72], [0.0, 0.0, 18.72], [0.0, 0.0, 21.69], [-6.3, 6.3, 21.69], [-6.36, 6.25, 24.78], [-4.18, 12.57, 24.67], [-4.16, 12.03, 28.01], [-6.52, 6.0, 27.7], [2.11, 6.31, 6.84], [0.01, 4.21, 6.89], [0.0, 4.2, 9.66], [2.11, 6.3, 9.62], [2.1, 6.3, 12.77], [0.0, 4.2, 12.77], [0.0, 4.2, 15.74], [2.1, 6.3, 15.74], [2.1, 6.3, 18.72], [0.0, 4.2, 18.72], [0.0, 4.2, 21.69], [2.1, 6.3, 21.69], [2.17, 6.29, 24.65], [-0.01, 4.24, 24.77], [-0.25, 4.43, 27.46], [2.05, 6.12, 27.6], [-2.1, 2.1, 6.84], [0.01, 8.41, 6.89], [0.0, 8.4, 9.66], [-2.1, 2.1, 9.62], [-2.1, 2.1, 12.77], [0.0, 8.41, 12.77], [0.0, 8.41, 15.74], [-2.1, 2.1, 15.74], [-2.1, 2.1, 18.72], [0.0, 8.41, 18.72], [0.0, 8.41, 21.69], [-2.1, 2.1, 21.69], [-2.01, 2.02, 24.65], [0.04, 8.46, 24.77], [0.21, 8.63, 27.67], [-2.02, 2.13, 27.5], [-5.6, 7.44, 54.61], [-4.01, 11.48, 54.62], [-5.1, 4.11, 54.14], [-2.42, 8.51, 54.14], [-6.91, 5.26, 52.7], [-1.66, 10.52, 52.7], [-3.46, 11.66, 51.3], [-6.16, 7.26, 51.3], [-3.05, 8.3, 50.82], [-4.47, 4.32, 50.82], [-3.42, 11.67, 47.88], [-6.19, 7.24, 47.87], [-3.02, 8.32, 47.44], [-4.49, 4.29, 47.43], [-2.7, 3.15, 45.97], [-3.76, 6.31, 45.98], [-5.54, 7.44, 44.52], [-4.07, 11.47, 44.52], [-5.14, 4.09, 44.08], [-2.37, 8.52, 44.08], [-5.52, 7.47, 41.09], [-4.09, 11.44, 41.09], [-5.12, 4.11, 40.65], [-2.39, 8.49, 40.65], [-6.9, 5.25, 39.19], [-1.65, 10.51, 39.2], [-3.44, 11.65, 37.74], [-6.17, 7.27, 37.73], [-3.04, 8.29, 37.3], [-4.47, 4.32, 37.3], [-3.43, 11.68, 34.34], [-6.18, 7.25, 34.31], [-2.98, 8.32, 33.84], [-4.54, 4.32, 33.86], [-4.77, 9.45, 32.42], [2.55, 8.45, 32.44], [-5.58, 7.51, 30.99], [-4.07, 11.52, 31.01], [-5.19, 4.08, 30.54], [-2.32, 8.49, 30.44], [0.7, 9.55, 54.61], [-1.91, 5.18, 54.62], [1.21, 6.21, 54.14], [-0.32, 2.2, 54.14], [-0.6, 7.36, 52.7], [0.45, 4.21, 52.7], [-1.36, 5.36, 51.3], [0.15, 9.36, 51.3], [-0.95, 2.0, 50.82], [1.84, 6.42, 50.82], [-1.32, 5.37, 47.88], [0.11, 9.34, 47.87], [-0.92, 2.01, 47.44], [1.82, 6.39, 47.43], [-4.8, 9.46, 45.97], [2.55, 8.41, 45.98], [0.76, 9.54, 44.52], [-1.97, 5.17, 44.52], [1.16, 6.19, 44.08], [-0.27, 2.22, 44.08], [0.79, 9.57, 41.09], [-1.99, 5.14, 41.09], [1.19, 6.22, 40.65], [-0.29, 2.19, 40.65], [-0.6, 7.36, 39.19], [0.45, 4.2, 39.2], [-1.34, 5.34, 37.74], [0.13, 9.37, 37.73], [-0.94, 1.99, 37.3], [1.84, 6.42, 37.3], [-1.31, 5.36, 34.32], [0.11, 9.35, 34.33], [-0.89, 2.01, 33.87], [1.83, 6.4, 33.9], [-2.7, 3.16, 32.44], [-3.72, 6.31, 32.41], [0.69, 9.5, 31.06], [-1.97, 5.1, 31.01], [1.14, 6.21, 30.63], [-0.41, 2.24, 30.35]], "largest_force_eV_per_A": 0.017}, "notes_on_the_results": {"warnings": ["Spin–orbit coupling may close or invert PbS's gap, so its edges may be out by a few tenths of an eV.", "The gap is broken only by edges that were corrected afterwards, with no charge allowed to follow.", "The comparison with measurements had no search of the whole zone, and took every spin–orbit shift from r²SCAN, so it doesn't test how the edges of PbS are found here."]}, "run_times": ["structure search with the learned potential PET-MAD and D3 (160 atoms): 259 s on 16 vCPUs (AMD EPYC).", "r²SCAN+rVV10 potentials and edges of a bulk crystal in our DFT code, 2 runs (2 to 10 atoms): 5 to 11 s each on 16 vCPUs (AMD EPYC).", "HSE06 band edges of a bulk crystal in our DFT code, 2 runs (2 to 10 atoms): 8 to 13 s each on 16 vCPUs (AMD EPYC).", "r²SCAN+rVV10 relaxation of a slab in our DFT code, 3 runs (80 to 160 atoms): 26 to 532 s each on 16 vCPUs (AMD EPYC, Intel Xeon).", "r²SCAN+rVV10 single point of a slab in our DFT code, 3 runs (80 to 160 atoms): 14 to 194 s each on 16 vCPUs (AMD EPYC, Intel Xeon).", "HSE06 band edges of PbS, at listed points and over the zone, in our DFT code (2 atoms): 9 s on 16 vCPUs (AMD EPYC).", "HSE06 band edges of PbS over the zone, without and with spin–orbit coupling, each started from r²SCAN, in our DFT code (2 atoms): 54 s on 16 vCPUs (Intel Xeon).", "HSE06 band edges of Ba₂ZnAs₂, at listed points and over the zone, in our DFT code (10 atoms): 20 s on 16 vCPUs (AMD EPYC)."]}